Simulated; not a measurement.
{"material": "P4/nmm LaCuOSe(102) on P-4m2 Si₃Ge(110) [diamond structure (100)]", "family": "junctions of semiconductors and insulators", "design": {"substrate": "Si3Ge", "film": "LaCuOSe", "fit": 1}, "method": "One abrupt interface between two stoichiometric slabs in vacuum, at 0 K, with the film strained to the substrate. Indices are on the axes of each space group's standard setting. Each crystal was relaxed beforehand in r²SCAN+rVV10 in VASP. The learned potential PET-MAD ranked its faces and endings, and with D3 chose the arrangement, and but for magnetic metals and some other magnets set the film's thinning and inner displacements and each slab's far face, which DFT holds as they are. r²SCAN+rVV10 in our DFT code (PAW, 480 eV, dipole correction) relaxed up to 6 Å on each side of the interface, and the same atoms of each slab alone, for up to three pairs of endings. The values are those of the pair with the highest work of separation less the cost of its two cuts, which is the potential's less what the bare slabs gain in DFT. Band edges are those of the unstrained bulk crystals in HSE06, plus any spin–orbit shift from r²SCAN in VASP, lined up by the atoms' potentials in each slab's middle, and followed to the interface along any field there.", "check_against_measurements": {"summary": "The valence offsets were compared with published measurements on 103 pairs, whatever face was measured, and the conduction offsets on 40, many of them derived from measured gaps. They were 0.91 and 0.93 eV off (root mean square). Half of the valence offsets were within 0.38 eV, but 19 missed by over 1 eV, and the worst by 3.9 eV. Sorted afterwards, those with a face that is said to be made neutral by a partly filled plane, or with a warning of a field, did no better than predicting no change, and those with a gap of over 6 eV were about 1.2 eV off. The work and the dipole are unchecked. About a fifth of the library was added after this comparison: most of its magnets, ordered alloys and semimetals, every crystal of over 24 atoms, and those with Pr, Nd or a noble gas.", "properties": {"valence offset": {"bar": "missed, with a mean error in a change of 0.92 eV, against a bar of 0.35 and 1.76 for predicting no change", "least_change_taken_as_resolved": "0.95 eV"}, "conduction offset": {"bar": "missed, with a mean error in a change of 0.70 eV, against a bar of 0.35 and 1.42 for predicting no change", "least_change_taken_as_resolved": "0.95 eV"}}}, "warnings": ["Under this face, Si₃Ge's ordered cell has planes with unlike shares of Si and Ge, where a random alloy's are alike. So its bare levels and the values belong to this ordering and ending, and needn't be the alloy's.", "Si₃Ge is a small ordered cell, which stands for a crystal whose mixed atoms are usually disordered. Its gap and band edges may differ from a random one's by a few tenths of an eV.", "Nothing tests how far the two crystals would react in time, or whether this interface could be grown. Other faces, endings or oxygen contents can give very different values."], "caution": "Some of these results are doubtful; see the notes after them.", "substrate": {"formula": "Si3Ge", "space_group": "P-4m2", "lattice_lengths_A": [3.868, 3.868, 5.496], "face": "(110)", "cells_in_the_ending": 1, "outer_planes_before_relaxing": "Si, SiGe at 1.4 Å, Si₂ at 2.7 Å (the cut goes through a plane of Si₂, and leaves it partly filled, with Si)", "on_the_relaxed_bare_face": "each element's outermost atom lies at a depth of 0.0 Å for Si and 1.0 Å for Ge", "hse06_gap_eV": 0.82, "r2scan_rvv10_gap_without_spin_orbit_coupling_eV": 0.47, "spin_orbit_coupling_included": true, "bare_ionisation_energy_eV": 4.95, "bare_electron_affinity_eV": 4.13}, "film": {"formula": "LaCuOSe", "space_group": "P4/nmm", "lattice_lengths_A": [4.043, 4.043, 8.748], "face": "(102)", "cells_in_the_ending": 1, "outer_planes_before_relaxing": "CuO, LaSe at 0.6 Å, LaSe at 0.9 Å, CuO at 1.5 Å", "on_the_relaxed_bare_face": "each element's outermost atom lies at a depth of 0.0 Å for O, 0.4 Å for Se, 0.7 Å for Cu and 0.8 Å for La", "note": "The lattice lengths are the unstrained crystal's, and the bare levels the strained film's.", "hse06_gap_eV": 2.62, "r2scan_rvv10_gap_without_spin_orbit_coupling_eV": 1.82, "spin_orbit_coupling_included": true, "bare_ionisation_energy_eV": 4.53, "bare_electron_affinity_eV": 1.9}, "fit": "2 cells of LaCuOSe(102) on 3 of Si₃Ge(110), with [010] along [1-1-1], in 90.2 Å² and 232 atoms; the film is strained by −2.3% and −4.1% in the plane and +3.0% along its normal", "values": {"valence_offset_eV": -0.78, "conduction_offset_eV": 1.02, "work_of_separation_J_per_m2": 1.07, "shortest_distance_across_A": 1.67, "interface_dipole_eV": -1.2, "alignment": "straddling (type I), with the lower conduction edge in Si₃Ge and the higher valence edge in Si₃Ge"}, "standard_errors": {}, "definitions": {"valence_offset_eV": "The film's valence edge less the substrate's.", "conduction_offset_eV": "The film's conduction edge less the substrate's.", "work_of_separation_J_per_m2": "The energy to part the interface into two relaxed slabs, with the film still strained.", "shortest_distance_across_A": "The shortest distance between an atom of the substrate and one of the film.", "interface_dipole_eV": "How far joining raises the film's levels against the substrate's, from where a common vacuum level puts them."}, "search": ["the learned potential PET-MAD, with D3's dispersion, relaxed 32 placings, and has a work of separation of 1.14 J/m² for this one", "Si₃Ge ends, before relaxing and in one cell of its face, in Si, SiGe at 1.4 Å, Si₂ at 2.7 Å (the cut goes through a plane of Si₂, and leaves it partly filled, with Si)", "LaCuOSe ends, before relaxing and in one cell of its face, in CuO, LaSe at 0.6 Å, LaSe at 0.9 Å, CuO at 1.5 Å", "Si₃Ge's indices are on its ordered cell's axes, and its (110) is the (100) face of its parent diamond structure", "the far face of Si₃Ge, away from the interface, is capped with hydrogen, which the count of atoms includes"], "other_endings": [], "bonding": "shortest distance across 1.67 Å (O–Si, the film's atom first); contacts within 1.17 times their covalent radii and 0.7 Å of both atoms' shortest: O–Si 1.1 per nm² at 1.67 Å, Cu–Si 2.2 per nm² at 2.21–2.22 Å, Se–Si 2.2 per nm² at 2.52 Å, La–Ge 2.2 per nm² at 3.26–3.30 Å, La–Si 2.2 per nm² at 3.31 Å", "structure": {"cell_A": [[5.47, 5.496, 0.0], [-10.941, 5.496, 0.0], [0.0, 0.0, 60.48]], "symbols": "Si Ge Si Si Si Ge Si Si Si Ge Si Si Si Ge Si Si Si Ge Si Si Si Ge Si Si Si Ge Si Si Si Ge Si Si Si Ge Si Si H H H H Si Ge Si Si Si Ge Si Si Si Ge Si Si Si Ge Si Si Si Ge Si Si Si Ge Si Si Si Ge Si Si Si Ge Si Si Si Ge Si Si H H H H Si Ge Si Si Si Ge Si Si Si Ge Si Si Si Ge Si Si Si Ge Si Si Si Ge Si Si Si Ge Si Si Si Ge Si Si Si Ge Si Si H H H H Cu O Se La La Se Cu O Cu O Se La La Se Cu O Cu O Se La La Se Cu O Cu O Se La La Se Cu O Cu O Se La La Se Cu O Cu O Se La La Se Cu O Cu O Se La La Se Cu O Cu O Se La La Se Cu O Cu O Se La La Se Cu O Cu O Se La La Se Cu O Cu O Se La La Se Cu O Cu O Se La La Se Cu O Cu O Se La La Se Cu O Cu O Se La La Se Cu O", "substrate_atoms": 120, "positions_from_the_learned_potential_A": [[-1.43, 6.9, 7.79], [-5.54, 5.57, 9.16], [-2.69, 8.21, 9.21], [-4.12, 6.9, 10.53], [-6.82, 4.1, 10.53], [-2.74, 5.49, 11.89], [-5.46, 8.25, 11.91], [-1.37, 6.9, 13.26], [-4.1, 9.59, 13.27], [-5.47, 5.5, 14.64], [-2.74, 8.24, 14.64], [-4.1, 6.9, 16.0], [-6.84, 4.09, 16.0], [-2.74, 5.5, 17.37], [-5.47, 8.24, 17.37], [-1.37, 6.9, 18.74], [-4.1, 9.59, 18.74], [-5.47, 5.5, 20.11], [-2.74, 8.24, 20.11], [-4.1, 6.9, 21.47], [-6.84, 4.09, 21.47], [-2.74, 5.5, 22.84], [-5.47, 8.24, 22.84], [-1.37, 6.9, 24.21], [-4.1, 9.59, 24.21], [-5.47, 5.5, 25.58], [-2.74, 8.24, 25.58], [-4.04, 6.85, 26.96], [-6.84, 4.08, 26.92], [-2.69, 5.44, 28.43], [-5.45, 8.22, 28.23], [-1.29, 6.9, 29.78], [-4.05, 9.51, 29.6], [-5.25, 5.76, 31.14], [-2.95, 8.05, 31.07], [-6.65, 3.9, 31.74], [-2.29, 6.05, 6.93], [-0.57, 7.74, 6.92], [-4.7, 4.77, 8.17], [-3.51, 9.06, 8.31], [-6.9, 6.9, 7.79], [-0.07, 0.07, 9.16], [-8.16, 8.21, 9.21], [1.35, 1.4, 10.53], [-6.82, 9.6, 10.53], [-8.21, 5.49, 11.89], [0.01, 2.76, 11.91], [-6.84, 6.9, 13.26], [1.37, 4.09, 13.27], [0.0, 0.0, 14.64], [2.74, 2.75, 14.64], [1.37, 1.4, 16.0], [-6.84, 9.59, 16.0], [-8.21, 5.5, 17.37], [-0.0, 2.75, 17.37], [-6.84, 6.9, 18.74], [1.37, 4.09, 18.74], [0.0, 0.0, 20.11], [2.74, 2.75, 20.11], [1.37, 1.4, 21.47], [-6.84, 9.59, 21.47], [-8.21, 5.5, 22.84], [-0.0, 2.75, 22.84], [-6.84, 6.9, 24.21], [1.37, 4.09, 24.21], [0.0, 0.0, 25.58], [2.74, 2.75, 25.58], [1.34, 1.44, 26.98], [-6.84, 9.58, 26.92], [-8.19, 5.48, 28.27], [-0.05, 2.79, 28.4], [-6.75, 6.84, 29.6], [1.33, 4.21, 29.74], [-5.43, 10.94, 30.9], [-8.15, 8.2, 30.87], [3.91, 4.26, 32.18], [-7.76, 6.05, 6.93], [-6.04, 7.74, 6.92], [-4.7, 10.26, 8.17], [1.96, 3.56, 8.31], [-1.43, 1.4, 7.79], [-0.07, 5.57, 9.16], [-2.69, 2.71, 9.21], [1.35, 6.9, 10.53], [-1.34, 4.1, 10.53], [2.73, 5.49, 11.89], [-5.46, 2.76, 11.91], [-1.37, 1.41, 13.26], [-4.1, 4.09, 13.27], [-0.0, 5.5, 14.64], [-2.74, 2.75, 14.64], [1.37, 6.9, 16.0], [-1.37, 4.09, 16.0], [2.74, 5.5, 17.37], [-5.47, 2.75, 17.37], [-1.37, 1.4, 18.74], [-4.1, 4.09, 18.74], [-0.0, 5.5, 20.11], [-2.74, 2.75, 20.11], [1.37, 6.9, 21.47], [-1.37, 4.09, 21.47], [2.74, 5.5, 22.84], [-5.47, 2.75, 22.84], [-1.37, 1.4, 24.21], [-4.1, 4.09, 24.21], [-0.0, 5.5, 25.58], [-2.74, 2.75, 25.58], [1.36, 6.91, 26.95], [-1.37, 4.09, 26.96], [2.74, 5.49, 28.28], [-5.49, 2.77, 28.31], [-1.47, 1.42, 29.73], [-4.14, 4.03, 29.79], [0.38, 5.89, 31.27], [-3.13, 2.37, 31.2], [1.26, 1.53, 32.16], [3.18, 6.05, 6.93], [-0.57, 2.25, 6.92], [0.78, 4.77, 8.17], [-3.51, 3.56, 8.31], [-4.99, 4.98, 52.94], [-0.79, 0.78, 53.56], [-6.63, 6.64, 53.16], [-2.35, 2.34, 52.78], [1.24, 1.49, 52.75], [-2.73, 5.47, 52.65], [-4.58, 7.32, 51.93], [-0.31, 3.05, 51.96], [-6.76, 6.75, 50.65], [-2.65, 2.65, 50.5], [-0.23, 0.22, 50.04], [-4.25, 4.25, 49.82], [-0.62, 3.35, 49.6], [-4.66, 7.4, 49.46], [-6.35, 9.11, 48.92], [-2.21, 4.95, 48.95], [-0.43, 0.39, 47.53], [-4.56, 4.56, 47.48], [-2.12, 2.12, 46.98], [-6.15, 6.14, 46.78], [-2.52, 5.27, 46.61], [-6.55, 9.29, 46.41], [-0.03, 2.77, 45.87], [-4.11, 6.86, 45.91], [-2.32, 2.29, 44.47], [-6.45, 6.46, 44.42], [-4.01, 4.02, 43.93], [-5.3, 10.79, 43.72], [-4.41, 7.17, 43.55], [-0.23, 2.95, 43.35], [-1.92, 4.67, 42.81], [-6.0, 8.75, 42.85], [-4.21, 4.19, 41.42], [-0.13, 0.11, 41.37], [-5.9, 5.92, 40.87], [-1.72, 1.7, 40.66], [-6.3, 9.07, 40.49], [-2.12, 4.85, 40.29], [-3.81, 6.57, 39.75], [0.32, 2.41, 39.79], [-6.06, 6.02, 38.38], [-2.06, 2.06, 38.36], [-7.75, 7.77, 37.8], [-3.61, 3.59, 37.51], [0.0, 2.72, 37.49], [-4.02, 6.75, 37.16], [-5.7, 8.47, 36.68], [-1.6, 4.33, 36.64], [-5.11, 10.63, 35.25], [-3.92, 3.81, 35.08], [-1.43, 1.43, 35.05], [-5.4, 5.47, 34.43], [-1.81, 4.54, 34.25], [-5.81, 8.55, 34.03], [0.54, 2.19, 34.13], [-3.4, 6.13, 33.78], [-2.26, 7.73, 52.94], [1.94, 3.53, 53.56], [-3.9, 9.38, 53.16], [0.39, 5.08, 52.78], [3.98, 4.23, 52.75], [0.01, 8.21, 52.65], [-7.31, 4.57, 51.93], [2.42, 5.8, 51.96], [-4.02, 9.5, 50.65], [0.08, 5.39, 50.5], [2.51, 2.97, 50.04], [-1.52, 7.0, 49.82], [2.12, 6.1, 49.6], [-7.4, 4.65, 49.46], [-9.08, 6.37, 48.92], [0.52, 7.7, 48.95], [2.31, 3.14, 47.53], [-1.82, 7.31, 47.48], [0.61, 4.87, 46.98], [-3.41, 8.89, 46.78], [0.21, 8.02, 46.61], [-9.28, 6.55, 46.41], [2.7, 5.52, 45.87], [-6.84, 4.11, 45.91], [0.42, 5.04, 44.47], [-3.71, 9.21, 44.42], [-1.28, 6.77, 43.93], [-8.04, 8.04, 43.72], [-7.15, 4.42, 43.55], [2.5, 5.7, 43.35], [0.81, 7.42, 42.81], [-8.73, 6.01, 42.85], [-1.47, 6.94, 41.42], [2.6, 2.86, 41.37], [-3.17, 8.66, 40.87], [1.01, 4.45, 40.66], [-9.04, 6.32, 40.49], [0.61, 7.6, 40.29], [-6.55, 3.82, 39.75], [3.05, 5.16, 39.79], [-3.3, 8.8, 38.38], [0.66, 4.8, 38.36], [-5.01, 10.53, 37.8], [-0.87, 6.34, 37.51], [2.75, 5.46, 37.5], [-6.75, 3.99, 37.11], [-8.42, 5.71, 36.68], [1.17, 7.04, 36.69], [-7.87, 7.86, 35.26], [-1.09, 6.66, 35.07], [1.29, 4.17, 35.07], [-2.74, 8.13, 34.4], [1.02, 7.2, 34.27], [-8.52, 5.79, 33.99], [3.31, 4.89, 34.2], [-6.14, 3.39, 33.24]], "relaxed_positions_A": [[-1.43, 6.9, 7.79], [-5.54, 5.57, 9.16], [-2.69, 8.21, 9.21], [-4.12, 6.9, 10.53], [-6.82, 4.1, 10.53], [-2.74, 5.49, 11.89], [-5.46, 8.25, 11.91], [-1.37, 6.9, 13.26], [-4.1, 9.59, 13.27], [-5.47, 5.5, 14.64], [-2.74, 8.24, 14.64], [-4.1, 6.9, 16.0], [-6.84, 4.09, 16.0], [-2.74, 5.5, 17.37], [-5.47, 8.24, 17.37], [-1.37, 6.9, 18.74], [-4.1, 9.59, 18.74], [-5.47, 5.5, 20.11], [-2.74, 8.24, 20.11], [-4.1, 6.9, 21.47], [-6.84, 4.09, 21.47], [-2.74, 5.5, 22.84], [-5.47, 8.24, 22.84], [-1.37, 6.9, 24.21], [-4.1, 9.59, 24.21], [-5.47, 5.5, 25.58], [-2.74, 8.24, 25.58], [-4.05, 6.85, 26.98], [-6.84, 4.09, 26.92], [-2.71, 5.45, 28.44], [-5.47, 8.24, 28.24], [-1.29, 6.9, 29.8], [-4.04, 9.5, 29.6], [-5.21, 5.8, 31.15], [-2.95, 8.05, 31.09], [-6.6, 3.91, 31.7], [-2.29, 6.05, 6.93], [-0.57, 7.74, 6.92], [-4.7, 4.77, 8.17], [-3.51, 9.06, 8.31], [-6.9, 6.9, 7.79], [-0.07, 0.07, 9.16], [-8.16, 8.21, 9.21], [1.35, 1.4, 10.53], [-6.82, 9.6, 10.53], [-8.21, 5.49, 11.89], [0.01, 2.76, 11.91], [-6.84, 6.9, 13.26], [1.37, 4.09, 13.27], [0.0, 0.0, 14.64], [2.74, 2.75, 14.64], [1.37, 1.4, 16.0], [-6.84, 9.59, 16.0], [-8.21, 5.5, 17.37], [0.0, 2.75, 17.37], [-6.84, 6.9, 18.74], [1.37, 4.09, 18.74], [0.0, 0.0, 20.11], [2.74, 2.75, 20.11], [1.37, 1.4, 21.47], [-6.84, 9.59, 21.47], [-8.21, 5.5, 22.84], [0.0, 2.75, 22.84], [-6.84, 6.9, 24.21], [1.37, 4.09, 24.21], [0.0, 0.0, 25.58], [2.74, 2.75, 25.58], [1.33, 1.44, 26.99], [-6.85, 9.6, 26.92], [-8.2, 5.5, 28.27], [-0.06, 2.8, 28.4], [-6.74, 6.82, 29.61], [1.3, 4.24, 29.74], [-5.46, 10.96, 30.88], [-8.17, 8.22, 30.85], [3.95, 4.23, 32.15], [-7.76, 6.05, 6.93], [-6.04, 7.74, 6.92], [-4.7, 10.26, 8.17], [1.96, 3.56, 8.31], [-1.43, 1.4, 7.79], [-0.07, 5.57, 9.16], [-2.69, 2.71, 9.21], [1.35, 6.9, 10.53], [-1.34, 4.1, 10.53], [2.73, 5.49, 11.89], [-5.46, 2.76, 11.91], [-1.37, 1.41, 13.26], [-4.1, 4.09, 13.27], [0.0, 5.5, 14.64], [-2.74, 2.75, 14.64], [1.37, 6.9, 16.0], [-1.37, 4.09, 16.0], [2.74, 5.5, 17.37], [-5.47, 2.75, 17.37], [-1.37, 1.4, 18.74], [-4.1, 4.09, 18.74], [0.0, 5.5, 20.11], [-2.74, 2.75, 20.11], [1.37, 6.9, 21.47], [-1.37, 4.09, 21.47], [2.74, 5.5, 22.84], [-5.47, 2.75, 22.84], [-1.37, 1.4, 24.21], [-4.1, 4.09, 24.21], [0.0, 5.5, 25.58], [-2.74, 2.75, 25.58], [1.35, 6.91, 26.95], [-1.38, 4.11, 26.96], [2.73, 5.49, 28.29], [-5.51, 2.77, 28.32], [-1.52, 1.45, 29.73], [-4.14, 4.01, 29.8], [0.39, 5.91, 31.28], [-3.14, 2.37, 31.23], [1.27, 1.51, 32.13], [3.18, 6.05, 6.93], [-0.57, 2.25, 6.92], [0.78, 4.77, 8.17], [-3.51, 3.56, 8.31], [-4.97, 4.97, 52.94], [-0.77, 0.77, 53.55], [-6.61, 6.62, 53.15], [-2.32, 2.32, 52.77], [1.26, 1.47, 52.74], [-2.71, 5.45, 52.65], [-4.55, 7.3, 51.93], [-0.29, 3.03, 51.96], [-6.74, 6.74, 50.65], [-2.63, 2.63, 50.49], [-0.21, 0.2, 50.04], [-4.23, 4.24, 49.81], [-0.59, 3.34, 49.59], [-4.64, 7.39, 49.45], [-6.32, 9.1, 48.91], [-2.19, 4.94, 48.95], [-0.41, 0.38, 47.53], [-4.54, 4.55, 47.48], [-2.1, 2.1, 46.98], [-6.12, 6.13, 46.77], [-2.5, 5.26, 46.6], [-6.53, 9.28, 46.4], [-0.01, 2.76, 45.86], [-4.09, 6.84, 45.9], [-2.3, 2.28, 44.47], [-6.43, 6.45, 44.42], [-3.99, 4.0, 43.92], [-5.28, 10.78, 43.72], [-4.39, 7.16, 43.54], [-0.21, 2.94, 43.34], [-1.9, 4.66, 42.8], [-5.98, 8.74, 42.84], [-4.19, 4.18, 41.41], [-0.11, 0.1, 41.36], [-5.88, 5.9, 40.86], [-1.7, 1.68, 40.66], [-6.28, 9.06, 40.49], [-2.1, 4.83, 40.29], [-3.79, 6.55, 39.74], [0.34, 2.4, 39.78], [-6.02, 6.01, 38.39], [-2.03, 2.03, 38.33], [-7.72, 7.75, 37.78], [-3.58, 3.57, 37.48], [0.04, 2.7, 37.47], [-3.99, 6.75, 37.16], [-5.68, 8.45, 36.6], [-1.56, 4.3, 36.61], [-5.07, 10.6, 35.26], [-3.89, 3.79, 35.06], [-1.39, 1.39, 34.98], [-5.37, 5.43, 34.43], [-1.79, 4.54, 34.2], [-5.77, 8.52, 34.01], [0.64, 2.11, 34.17], [-3.38, 6.13, 33.78], [-2.23, 7.72, 52.94], [1.96, 3.52, 53.55], [-3.87, 9.37, 53.15], [0.41, 5.07, 52.77], [4.0, 4.22, 52.74], [0.03, 8.2, 52.65], [-7.29, 4.55, 51.93], [2.44, 5.78, 51.96], [-4.0, 9.48, 50.65], [0.11, 5.38, 50.49], [2.53, 2.95, 50.04], [-1.5, 6.99, 49.81], [2.14, 6.09, 49.59], [-7.38, 4.64, 49.45], [-9.06, 6.35, 48.91], [0.55, 7.69, 48.95], [2.33, 3.13, 47.53], [-1.8, 7.3, 47.48], [0.64, 4.85, 46.98], [-3.39, 8.88, 46.77], [0.23, 8.01, 46.6], [-9.26, 6.53, 46.4], [2.72, 5.5, 45.86], [-6.82, 4.09, 45.9], [0.44, 5.03, 44.47], [-3.69, 9.19, 44.42], [-1.25, 6.75, 43.92], [-8.01, 8.03, 43.72], [-7.13, 4.41, 43.54], [2.53, 5.68, 43.34], [0.83, 7.4, 42.8], [-8.71, 5.99, 42.84], [-1.45, 6.93, 41.41], [2.62, 2.85, 41.36], [-3.14, 8.65, 40.86], [1.04, 4.43, 40.66], [-9.02, 6.31, 40.49], [0.64, 7.58, 40.29], [-6.53, 3.81, 39.74], [3.07, 5.14, 39.78], [-3.27, 8.78, 38.39], [0.7, 4.77, 38.33], [-4.98, 10.5, 37.77], [-0.83, 6.32, 37.48], [2.78, 5.45, 37.48], [-6.73, 3.99, 37.13], [-8.41, 5.7, 36.63], [1.21, 7.02, 36.67], [-7.83, 7.84, 35.27], [-1.05, 6.64, 35.05], [1.34, 4.14, 34.99], [-2.68, 8.12, 34.39], [1.05, 7.19, 34.21], [-8.49, 5.78, 33.98], [3.4, 4.82, 34.22], [-6.09, 3.37, 33.2]], "largest_force_eV_per_A": 0.076}, "notes_on_the_results": {"warnings": ["Alone, the slab of Si₃Ge has states deep in its gap, as a face that isn't fully reconstructed does. Its bare levels, the dipole and the work may therefore be far from a real surface's, and so may the line-up where the crystals hardly bond.", "In the slab of LaCuOSe, the elements' potentials have shifted from the bulk's by amounts that differ by 0.44 eV, and their mean places its edges.", "The joined cell has next to no gap in r²SCAN, so the offsets depend on how the states there are filled.", "The joined cell has rearranged, moving an atom of Si in Si₃Ge by 3.7 Å, and another search could end elsewhere.", "Alone, the slab of Si₃Ge has rearranged, moving an atom of Si by 3.8 Å, much as in the joined cell. Its bare levels are that slab's, and the work is measured against it."]}, "run_times": ["structure search with the learned potential PET-MAD and D3 (232 atoms): 349 s on 16 vCPUs (Intel Xeon).", "r²SCAN+rVV10 potentials and edges of a bulk crystal in our DFT code, 2 runs (4 to 8 atoms): 4 to 5 s each on 16 vCPUs (AMD EPYC).", "HSE06 band edges of a bulk crystal in our DFT code, 2 runs (4 to 8 atoms): 7 to 14 s each on 16 vCPUs (AMD EPYC, Intel Xeon).", "r²SCAN+rVV10 relaxation of a slab in our DFT code, 3 runs (112 to 232 atoms): 124 to 1,255 s each on 16 vCPUs (AMD EPYC, Intel Xeon).", "r²SCAN+rVV10 single point of a slab in our DFT code, 3 runs (112 to 232 atoms): 84 to 555 s each on 16 vCPUs (AMD EPYC)."]}